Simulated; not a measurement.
{"material": "6H SiC(10-10) on Pnma CaSc₂O₄(101)", "family": "junctions of semiconductors and insulators", "design": {"substrate": "CaSc2O4", "film": "SiC 6H", "fit": 1}, "method": "One abrupt interface between two stoichiometric slabs in vacuum, at 0 K, with the film strained to the substrate. Indices are on the axes of each space group's standard setting. Each crystal was relaxed beforehand in r²SCAN+rVV10 in VASP. The learned potential PET-MAD ranked its faces and endings, and with D3 chose the arrangement, and but for magnetic metals and some other magnets set the film's thinning and inner displacements and each slab's far face, which DFT holds as they are. r²SCAN+rVV10 in our DFT code (PAW, 480 eV, dipole correction) relaxed up to 6 Å on each side of the interface, and the same atoms of each slab alone, for up to three pairs of endings. The values are those of the pair with the highest work of separation less the cost of its two cuts, which is the potential's less what the bare slabs gain in DFT. Band edges are those of the unstrained bulk crystals in HSE06, plus any spin–orbit shift from r²SCAN in VASP, lined up by the atoms' potentials in each slab's middle, and followed to the interface along any field there.", "check_against_measurements": {"summary": "The valence offsets were compared with published measurements on 103 pairs, whatever face was measured, and the conduction offsets on 40, many of them derived from measured gaps. They were 0.91 and 0.93 eV off (root mean square). Half of the valence offsets were within 0.38 eV, but 19 missed by over 1 eV, and the worst by 3.9 eV. Sorted afterwards, those with a face that is said to be made neutral by a partly filled plane, or with a warning of a field, did no better than predicting no change, and those with a gap of over 6 eV were about 1.2 eV off. The work and the dipole are unchecked. About a fifth of the library was added after this comparison: most of its magnets, ordered alloys and semimetals, every crystal of over 24 atoms, and those with Pr, Nd or a noble gas.", "properties": {"valence offset": {"bar": "missed, with a mean error in a change of 0.92 eV, against a bar of 0.35 and 1.76 for predicting no change", "least_change_taken_as_resolved": "0.95 eV"}, "conduction offset": {"bar": "missed, with a mean error in a change of 0.70 eV, against a bar of 0.35 and 1.42 for predicting no change", "least_change_taken_as_resolved": "0.95 eV"}}}, "warnings": ["Only those faces of CaSc₂O₄ that have small cells were tried, so it may have one of lower energy.", "Nothing tests how far the two crystals would react in time, or whether this interface could be grown. Other faces, endings or oxygen contents can give very different values."], "caution": "Some of these results are doubtful; see the notes after them.", "substrate": {"formula": "CaSc2O4", "space_group": "Pnma", "lattice_lengths_A": [9.422, 3.139, 11.103], "face": "(101)", "cells_in_the_ending": 1, "outer_planes_before_relaxing": "O₂, Sc at 0.6 Å, Ca at 1.0 Å, ScO at 1.5 Å (the cut goes through a plane of ScO₃, and leaves it partly filled, with O₂)", "on_the_relaxed_bare_face": "each element's outermost atom lies at a depth of 0.0 Å for O, 0.5 Å for Sc and 0.8 Å for Ca", "hse06_gap_eV": 5.2, "r2scan_rvv10_gap_without_spin_orbit_coupling_eV": 3.99, "spin_orbit_coupling_included": false, "bare_ionisation_energy_eV": 7.05, "bare_electron_affinity_eV": 1.86}, "film": {"formula": "SiC", "space_group": "P6_3mc (6H)", "lattice_lengths_A": [3.074, 3.074, 15.086], "face": "(10-10)", "cells_in_the_ending": 1, "outer_planes_before_relaxing": "SiC, Si₂C₂ at 0.9 Å, Si₂C₂ at 1.8 Å, Si₂C₂ at 2.7 Å (the cut goes through a plane of Si₂C₂, and leaves it partly filled, with SiC)", "on_the_relaxed_bare_face": "each element's outermost atom lies at a depth of 0.0 Å for C and 0.0 Å for Si", "note": "The lattice lengths are the unstrained crystal's, and the bare levels the strained film's.", "hse06_gap_eV": 2.91, "r2scan_rvv10_gap_without_spin_orbit_coupling_eV": 2.36, "spin_orbit_coupling_included": false, "bare_ionisation_energy_eV": 6.21, "bare_electron_affinity_eV": 3.3}, "fit": "1 cell of SiC(10-10) on 1 of CaSc₂O₄(101), with [1-210] along [010], in 45.7 Å² and 168 atoms; the film is strained by +2.1% and −3.5% in the plane and +0.0% along its normal", "values": {"valence_offset_eV": 2.13, "conduction_offset_eV": -0.15, "shortest_distance_across_A": 1.65, "alignment": "between types I and II, as the two conduction edges are nearly level"}, "standard_errors": {"valence_offset_eV": 0.05, "conduction_offset_eV": 0.05}, "definitions": {"valence_offset_eV": "The film's valence edge less the substrate's.", "conduction_offset_eV": "The film's conduction edge less the substrate's.", "shortest_distance_across_A": "The shortest distance between an atom of the substrate and one of the film.", "standard_errors": "Rough allowances for tied endings, a field in a slab, charge in r²SCAN's bands or a semimetal's gap on the k-mesh. They aren't statistical, and leave out the method's own error."}, "search": ["the learned potential PET-MAD, with D3's dispersion, relaxed 48 placings of 3 pairs of endings, and has a work of separation of 2.77 J/m² for this one", "CaSc₂O₄ ends, before relaxing and in one cell of its face, in O₂, Sc at 0.6 Å, Ca at 1.0 Å, ScO at 1.5 Å (the cut goes through a plane of ScO₃, and leaves it partly filled, with O₂)", "SiC ends, before relaxing and in one cell of its face, in SiC, Si₂C₂ at 0.9 Å, Si₂C₂ at 1.8 Å, Si₂C₂ at 2.7 Å (the cut goes through a plane of Si₂C₂, and leaves it partly filled, with SiC)"], "bonding": "shortest distance across 1.65 Å (Si–O, the film's atom first); contacts within 1.17 times their covalent radii and 0.7 Å of both atoms' shortest: Si–O 4.4 per nm² at 1.65 Å, C–Sc 6.6 per nm² at 2.34–2.85 Å, Si–Sc 4.4 per nm² at 2.84 Å", "structure": {"cell_A": [[3.139, 0.0, 0.0], [0.0, 14.562, 0.0], [0.0, 0.0, 53.76]], "symbols": "O O Sc Ca O Sc O O Sc O O O Ca Sc Sc Ca O O O Sc O O Sc O Ca Sc O O O O Sc Ca O Sc O O Sc O O O Ca Sc Sc Ca O O O Sc O O Sc O Ca Sc O O O O Sc Ca O Sc O O Sc O O O Ca Sc Sc Ca O O O Sc O O Sc O Ca Sc O O Si C Si Si C C Si Si C C Si Si C C Si Si C C Si Si C C Si Si C C Si Si C C Si Si C C Si Si C C Si Si C C Si Si C C Si Si C C Si Si C C Si Si C C Si Si C C Si Si C C Si Si C C Si Si C C Si Si C C Si Si C C Si C", "substrate_atoms": 84, "positions_from_the_learned_potential_A": [[0.78, 10.97, 6.67], [0.78, 14.39, 6.88], [2.35, 9.66, 7.15], [2.35, 12.73, 7.2], [0.78, 8.34, 7.73], [0.78, 1.11, 8.19], [0.79, 3.21, 8.39], [2.35, 10.22, 9.07], [2.35, 4.39, 9.02], [0.78, 12.86, 9.3], [2.36, 0.96, 9.51], [0.79, 5.78, 9.49], [2.35, 7.76, 9.4], [0.78, 10.85, 10.13], [2.35, 13.57, 10.52], [0.79, 2.09, 11.05], [2.35, 3.92, 10.96], [0.78, 8.97, 11.2], [2.35, 11.7, 11.41], [0.78, 5.38, 11.62], [0.78, 14.22, 11.72], [2.35, 6.57, 12.0], [2.35, 8.63, 12.58], [2.35, 1.71, 12.77], [0.78, 12.0, 13.15], [0.78, 0.48, 13.59], [0.78, 4.59, 13.63], [2.35, 10.28, 13.86], [0.78, 8.01, 13.92], [2.35, 13.69, 14.15], [2.35, 3.24, 14.19], [2.35, 6.29, 14.63], [0.78, 2.02, 15.01], [0.78, 9.66, 15.2], [0.78, 11.67, 15.78], [2.35, 4.14, 16.08], [2.35, 12.96, 16.14], [0.78, 6.65, 16.42], [2.35, 9.33, 16.63], [0.78, 14.33, 16.76], [2.35, 1.6, 16.83], [0.78, 4.7, 17.29], [2.35, 7.49, 17.68], [0.78, 10.59, 18.14], [2.35, 12.42, 18.21], [0.78, 2.86, 18.34], [2.35, 5.54, 18.54], [0.78, 13.8, 18.83], [0.78, 8.05, 18.88], [2.35, 0.52, 19.18], [2.35, 2.53, 19.76], [2.35, 10.17, 19.95], [0.78, 5.9, 20.34], [0.78, 8.95, 20.78], [0.78, 13.06, 20.82], [2.35, 4.18, 21.05], [0.78, 1.92, 21.1], [2.35, 7.6, 21.33], [2.35, 11.71, 21.37], [2.35, 0.19, 21.81], [0.78, 10.48, 22.2], [0.78, 3.57, 22.39], [0.79, 5.56, 23.03], [2.35, 12.63, 23.17], [2.36, 6.83, 23.38], [0.79, 0.59, 23.56], [2.36, 3.25, 23.86], [0.79, 8.19, 23.94], [2.35, 9.98, 23.91], [0.78, 13.18, 24.31], [2.35, 1.41, 24.86], [0.79, 4.53, 25.48], [2.36, 6.36, 25.55], [0.79, 11.39, 25.44], [2.36, 13.94, 25.54], [0.78, 7.81, 26.13], [0.78, 1.76, 26.15], [2.36, 9.12, 26.1], [2.36, 11.04, 26.76], [2.35, 3.76, 27.26], [0.79, 14.19, 27.17], [0.79, 2.85, 28.1], [2.36, 12.75, 28.0], [0.8, 0.9, 28.9], [2.36, 2.56, 47.08], [2.36, 0.85, 47.09], [0.79, 5.18, 46.2], [0.79, 0.1, 46.49], [0.79, 3.4, 46.52], [0.79, 12.86, 46.32], [2.36, 12.13, 45.75], [2.36, 7.9, 45.41], [2.36, 10.28, 45.45], [2.36, 5.95, 45.7], [0.79, 2.61, 44.6], [0.79, 9.96, 44.55], [0.79, 8.11, 44.51], [0.79, 0.78, 44.61], [2.36, 5.13, 43.73], [2.36, 0.16, 43.77], [2.36, 3.28, 43.79], [2.36, 12.86, 43.77], [0.79, 12.35, 42.87], [0.79, 7.51, 42.78], [0.79, 10.51, 42.78], [0.79, 5.67, 42.87], [2.36, 2.63, 41.95], [2.36, 9.94, 41.95], [2.36, 8.07, 41.95], [2.36, 0.79, 41.96], [0.79, 5.07, 41.06], [0.79, 0.22, 41.05], [0.79, 3.23, 41.06], [0.79, 12.93, 41.06], [2.36, 12.35, 40.18], [2.36, 7.5, 40.19], [2.36, 10.51, 40.19], [2.36, 5.65, 40.19], [0.79, 2.64, 39.27], [0.79, 9.92, 39.31], [0.79, 8.07, 39.31], [0.79, 0.79, 39.27], [2.36, 5.07, 38.4], [2.36, 0.22, 38.39], [2.36, 3.23, 38.39], [2.36, 12.93, 38.4], [0.79, 12.35, 37.52], [0.79, 7.5, 37.53], [0.79, 10.51, 37.52], [0.79, 5.65, 37.52], [2.36, 2.64, 36.61], [2.36, 9.92, 36.65], [2.36, 8.07, 36.65], [2.36, 0.79, 36.6], [0.79, 5.07, 35.74], [0.79, 0.22, 35.73], [0.79, 3.23, 35.73], [0.79, 12.93, 35.73], [2.36, 12.35, 34.86], [2.36, 7.5, 34.87], [2.36, 10.51, 34.86], [2.36, 5.65, 34.86], [0.79, 2.65, 33.94], [0.79, 9.91, 33.99], [0.79, 8.07, 33.98], [0.79, 0.79, 33.95], [2.36, 5.06, 33.08], [2.36, 0.24, 33.07], [2.36, 3.21, 33.08], [2.36, 12.94, 33.07], [0.79, 12.36, 32.2], [0.79, 7.47, 32.17], [0.79, 10.51, 32.2], [0.79, 5.64, 32.24], [2.36, 2.68, 31.23], [2.36, 9.87, 31.35], [2.36, 8.05, 31.3], [2.36, 0.8, 31.3], [0.79, 5.01, 30.41], [0.79, 0.31, 30.42], [0.79, 3.21, 30.42], [0.79, 12.98, 30.4], [2.36, 12.34, 29.6], [2.36, 7.41, 29.38], [2.36, 10.5, 29.57], [2.36, 5.66, 29.74], [0.79, 9.8, 28.77], [0.79, 8.01, 28.58]], "relaxed_positions_A": [[0.78, 10.97, 6.67], [0.78, 14.39, 6.88], [2.35, 9.66, 7.15], [2.35, 12.73, 7.2], [0.78, 8.34, 7.73], [0.78, 1.11, 8.19], [0.79, 3.21, 8.39], [2.35, 10.22, 9.07], [2.35, 4.39, 9.02], [0.78, 12.86, 9.3], [2.36, 0.96, 9.51], [0.79, 5.78, 9.49], [2.35, 7.76, 9.4], [0.78, 10.85, 10.13], [2.35, 13.57, 10.52], [0.79, 2.09, 11.05], [2.35, 3.92, 10.96], [0.78, 8.97, 11.2], [2.35, 11.7, 11.41], [0.78, 5.38, 11.62], [0.78, 14.22, 11.72], [2.35, 6.57, 12.0], [2.35, 8.63, 12.58], [2.35, 1.71, 12.77], [0.78, 12.0, 13.15], [0.78, 0.48, 13.59], [0.78, 4.59, 13.63], [2.35, 10.28, 13.86], [0.78, 8.01, 13.92], [2.35, 13.69, 14.15], [2.35, 3.24, 14.19], [2.35, 6.29, 14.63], [0.78, 2.02, 15.01], [0.78, 9.66, 15.2], [0.78, 11.67, 15.78], [2.35, 4.14, 16.08], [2.35, 12.96, 16.14], [0.78, 6.65, 16.42], [2.35, 9.33, 16.63], [0.78, 14.33, 16.76], [2.35, 1.6, 16.83], [0.78, 4.7, 17.29], [2.35, 7.49, 17.68], [0.78, 10.59, 18.14], [2.35, 12.42, 18.21], [0.78, 2.86, 18.34], [2.35, 5.54, 18.54], [0.78, 13.8, 18.83], [0.78, 8.05, 18.88], [2.35, 0.52, 19.18], [2.35, 2.53, 19.76], [2.35, 10.17, 19.95], [0.78, 5.9, 20.34], [0.78, 8.95, 20.78], [0.78, 13.06, 20.82], [2.35, 4.18, 21.05], [0.78, 1.92, 21.1], [2.35, 7.6, 21.33], [2.35, 11.71, 21.37], [2.35, 0.19, 21.81], [0.78, 10.48, 22.2], [0.78, 3.57, 22.39], [0.79, 5.56, 23.01], [2.36, 12.62, 23.17], [2.36, 6.83, 23.38], [0.79, 0.58, 23.56], [2.36, 3.24, 23.85], [0.79, 8.19, 23.95], [2.36, 9.98, 23.93], [0.79, 13.18, 24.31], [2.36, 1.41, 24.86], [0.79, 4.52, 25.5], [2.36, 6.35, 25.54], [0.79, 11.39, 25.46], [2.36, 13.94, 25.54], [0.79, 7.8, 26.13], [0.79, 1.76, 26.14], [2.36, 9.12, 26.11], [2.36, 11.04, 26.75], [2.36, 3.76, 27.29], [0.79, 14.18, 27.17], [0.79, 2.82, 28.1], [2.36, 12.75, 28.0], [0.79, 0.89, 28.89], [2.36, 2.56, 47.1], [2.36, 0.86, 47.1], [0.79, 5.18, 46.22], [0.79, 0.11, 46.5], [0.79, 3.41, 46.53], [0.79, 12.87, 46.33], [2.36, 12.14, 45.77], [2.36, 7.9, 45.42], [2.36, 10.28, 45.46], [2.36, 5.95, 45.72], [0.79, 2.61, 44.62], [0.79, 9.96, 44.57], [0.79, 8.11, 44.52], [0.79, 0.78, 44.62], [2.36, 5.13, 43.75], [2.36, 0.16, 43.78], [2.36, 3.28, 43.81], [2.36, 12.87, 43.78], [0.79, 12.35, 42.88], [0.79, 7.51, 42.8], [0.79, 10.51, 42.79], [0.79, 5.67, 42.88], [2.36, 2.63, 41.96], [2.36, 9.94, 41.96], [2.36, 8.08, 41.96], [2.36, 0.79, 41.97], [0.79, 5.08, 41.08], [0.79, 0.22, 41.07], [0.79, 3.23, 41.07], [0.79, 12.93, 41.07], [2.36, 12.36, 40.2], [2.36, 7.5, 40.21], [2.36, 10.51, 40.2], [2.36, 5.65, 40.2], [0.79, 2.65, 39.29], [0.79, 9.93, 39.32], [0.79, 8.07, 39.33], [0.79, 0.79, 39.28], [2.36, 5.08, 38.41], [2.36, 0.22, 38.4], [2.36, 3.23, 38.41], [2.36, 12.93, 38.41], [0.79, 12.36, 37.53], [0.79, 7.5, 37.54], [0.79, 10.51, 37.54], [0.79, 5.65, 37.54], [2.36, 2.65, 36.62], [2.36, 9.93, 36.66], [2.36, 8.07, 36.67], [2.36, 0.79, 36.62], [0.79, 5.08, 35.75], [0.79, 0.22, 35.74], [0.79, 3.23, 35.75], [0.79, 12.93, 35.75], [2.36, 12.36, 34.87], [2.36, 7.5, 34.88], [2.36, 10.51, 34.87], [2.36, 5.65, 34.87], [0.79, 2.65, 33.95], [0.79, 9.92, 33.99], [0.79, 8.08, 34.0], [0.79, 0.79, 33.96], [2.36, 5.06, 33.1], [2.36, 0.23, 33.08], [2.36, 3.22, 33.08], [2.36, 12.94, 33.08], [0.79, 12.37, 32.21], [0.79, 7.48, 32.19], [0.79, 10.51, 32.2], [0.79, 5.65, 32.27], [2.36, 2.66, 31.24], [2.36, 9.88, 31.34], [2.36, 8.04, 31.31], [2.36, 0.8, 31.31], [0.79, 5.0, 30.46], [0.79, 0.29, 30.43], [0.79, 3.2, 30.41], [0.79, 12.97, 30.4], [2.36, 12.35, 29.6], [2.36, 7.43, 29.41], [2.36, 10.49, 29.55], [2.36, 5.67, 29.82], [0.79, 9.79, 28.77], [0.79, 7.99, 28.58]], "largest_force_eV_per_A": 0.038}, "notes_on_the_results": {"warnings": ["CaSc₂O₄'s bare levels, and so the dipole, are those of its partly filled plane, and may be far from a real surface's. So may the line-up, where the crystals hardly bond.", "The slab of SiC carries a field, by which its levels are put 0.37 eV higher at the interface than in its middle. The values are less sure for that.", "Alone, the slab of SiC has states deep in its gap, as a face that isn't fully reconstructed does. Its bare levels, the dipole and the work may therefore be far from a real surface's, and so may the line-up where the crystals hardly bond.", "The joined cell has next to no gap in r²SCAN, so the offsets depend on how the states there are filled.", "The joined cell has rearranged, moving an atom of O in CaSc₂O₄ by 1.7 Å, and another search could end elsewhere.", "The crystals have begun to react or mix, and the values include that. These atoms have lost at least half of their shortest bonds to their own crystal, and are bonded to the other: 1 O of CaSc₂O₄ (from Sc to Si).", "Alone, the slab of CaSc₂O₄ has rearranged, moving an atom of O by 1.8 Å. Its bare levels are that slab's, and the work is measured against it."]}, "run_times": ["structure search with the learned potential PET-MAD and D3 (168 atoms): 719 s on 16 vCPUs (AMD EPYC).", "r²SCAN+rVV10 potentials and edges of a bulk crystal in our DFT code, 2 runs (12 to 28 atoms): 10 to 17 s each on 16 vCPUs (AMD EPYC, Intel Xeon).", "HSE06 band edges of a bulk crystal in our DFT code (28 atoms): 17 s on 60 vCPUs (AMD EPYC).", "HSE06 band edges of a bulk crystal in our DFT code (12 atoms): 13 s on 16 vCPUs (Intel Xeon).", "r²SCAN+rVV10 relaxation of a slab in our DFT code, 7 runs (84 to 168 atoms): 53 to 1,022 s each on 16 vCPUs (AMD EPYC, Intel Xeon).", "r²SCAN+rVV10 single point of a slab in our DFT code, 7 runs (84 to 168 atoms): 26 to 196 s each on 16 vCPUs (AMD EPYC, Intel Xeon)."]}